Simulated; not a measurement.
{"series": "OH replaced by Cl, on hydroxylated α-Al₂O₃(0001), with 15.3 bridging OH per nm²", "what_changes": "the coverage", "about": "These values are gathered from the members' own records, and the series may have further members that aren't given here. A pair of members is compared in the methods that have both. The methods disagree on it if two put it in opposite orders, each by more than any stated margin, and it's otherwise too close to tell if one is within that margin. Signs are counted likewise. A percentage is null where the mean size is within the margin. Agreement between methods doesn't show that they're right.", "quantities": [{"quantity": "the mean energy of OH(surface) + HCl(g) → Cl(surface) + H₂O(g), in eV", "methods_and_checks": ["r²SCAN+rVV10, on the lowest structures that a search on learned potentials and DFT's relaxations found. A mean or a change counts from the starting surface. RPBE, rev-vdW-DF2 and HSE06 are single points on the r²SCAN+rVV10 structures and lattice, and of those only rev-vdW-DF2 has dispersion. The cell keeps the untreated lattice, so a modified layer can be strained. Energies have no zero-point, thermal or spin–orbit terms, and none is a barrier. These values haven't been checked against measurements."], "members": [{"member": "0.7 per nm², or 1/7 for each (1×1) cell of the unreconstructed face", "note": "The added atoms lie on the surface, and break none of its back bonds.", "r²SCAN+rVV10": 0.36, "RPBE": 0.35, "rev-vdW-DF2": 0.32, "HSE06": 0.32}, {"member": "5.1 per nm², or 1 for each (1×1) cell of the unreconstructed face", "note": "Back bonds broken in the cell, besides those of the atoms that were exchanged: 6. Added atoms that lie beneath a neighbour: 0. Atoms other than H, N, O, S and halogens that lie over 1.2 Å from the starting places that they best match: 2 Al (up to 3.4 Å; 2 lifted by over 1.5 Å, and at most 2.8). New bonds among the surface's own atoms: 2 Al–O. New bonds to the starting surface's terminal groups aren't counted, though those can take part.", "r²SCAN+rVV10": 0.37, "RPBE": 0.02, "rev-vdW-DF2": 0.27, "HSE06": 0.24}, {"member": "10.2 per nm², or 2 for each (1×1) cell of the unreconstructed face", "note": "Back bonds broken in the cell, besides those of the atoms that were exchanged: 13 (1 of them to the starting surface's bridging OH, NHₓ or F). Added atoms that lie beneath a neighbour: 3. Atoms other than H, N, O, S and halogens that lie over 1.2 Å from the starting places that they best match: 4 Al (up to 6.5 Å; 4 lifted by over 1.5 Å, and at most 5.0). New bonds among the surface's own atoms: 3 Al–O. New bonds to the starting surface's terminal groups aren't counted, though those can take part.", "r²SCAN+rVV10": 0.45, "RPBE": 0.05, "rev-vdW-DF2": 0.34, "HSE06": 0.3}, {"member": "15.3 per nm², or 3 for each (1×1) cell of the unreconstructed face", "note": "Back bonds broken in the cell, besides those of the atoms that were exchanged: 11. Added atoms that lie beneath a neighbour: 4. Atoms other than H, N, O, S and halogens that lie over 1.2 Å from the starting places that they best match: 4 Al (up to 7.8 Å; 4 lifted by over 1.5 Å, and at most 5.5). New bonds among the surface's own atoms: 1 Al–O. New bonds to the starting surface's terminal groups aren't counted, though those can take part.", "r²SCAN+rVV10": 0.61, "RPBE": 0.28, "rev-vdW-DF2": 0.52, "HSE06": 0.49}], "agreement": {"margin": 0.03, "all methods": {"on_each_member's_sign": {"agree": 3, "disagree": 0, "too_close_to_tell": 1}, "on_each_pair's_order": {"agree": 2, "disagree": 2, "too_close_to_tell": 2}}, "RPBE against r²SCAN+rVV10": {"on_each_member's_sign": {"agree": 3, "disagree": 0, "too_close_to_tell": 1}, "on_each_pair's_order": {"agree": 2, "disagree": 2, "too_close_to_tell": 2}, "mean_difference": -0.272, "mean_absolute_difference_as_percent_of_the_mean_size": 60.9, "mean_absolute_difference_in_changes_between_members_as_percent_of_their_mean_size": 143.4}, "rev-vdW-DF2 against r²SCAN+rVV10": {"on_each_member's_sign": {"agree": 4, "disagree": 0}, "on_each_pair's_order": {"agree": 4, "disagree": 0, "too_close_to_tell": 2}, "mean_difference": -0.085, "mean_absolute_difference_as_percent_of_the_mean_size": 19.0, "mean_absolute_difference_in_changes_between_members_as_percent_of_their_mean_size": 26.5}, "HSE06 against r²SCAN+rVV10": {"on_each_member's_sign": {"agree": 4, "disagree": 0}, "on_each_pair's_order": {"agree": 4, "disagree": 0, "too_close_to_tell": 2}, "mean_difference": -0.11, "mean_absolute_difference_as_percent_of_the_mean_size": 24.6, "mean_absolute_difference_in_changes_between_members_as_percent_of_their_mean_size": 41.0}}}, {"quantity": "the rise of the vacuum level over the slab's inside, in eV", "methods_and_checks": [{"for": ["0.7 per nm², or 1/7 for each (1×1) cell of the unreconstructed face"], "about": "r²SCAN+rVV10, on the lowest structures that a search on learned potentials and DFT's relaxations found. A mean or a change counts from the starting surface. RPBE, rev-vdW-DF2 and HSE06 are single points on the r²SCAN+rVV10 structures and lattice, and of those only rev-vdW-DF2 has dispersion. The cell keeps the untreated lattice, so a modified layer can be strained. Energies have no zero-point, thermal or spin–orbit terms, and none is a barrier. These values haven't been checked against measurements."}, {"for": ["5.1 per nm², or 1 for each (1×1) cell of the unreconstructed face", "10.2 per nm², or 2 for each (1×1) cell of the unreconstructed face", "15.3 per nm², or 3 for each (1×1) cell of the unreconstructed face"], "about": "r²SCAN+rVV10, on the lowest structures that a search on learned potentials and DFT's relaxations found. A mean or a change counts from the starting surface. RPBE, rev-vdW-DF2 and HSE06 are single points on the r²SCAN+rVV10 structures and lattice, and of those only rev-vdW-DF2 has dispersion. The cell keeps the untreated lattice, so a modified layer can be strained. Energies have no zero-point, thermal or spin–orbit terms, and none is a barrier. These values haven't been checked against measurements. A rebuilt layer's shift of levels depends on the structure that its search ended in, which all the methods share. In 76 such layers a second search moved it by a mean 22% (0.24 eV) in r²SCAN+rVV10, and by up to 2 eV, with a change of sign. It moved 78 plain overlayers' shifts by a mean 4%, and seven of those by 0.05 to 0.5 eV."}], "members": [{"member": "0.7 per nm², or 1/7 for each (1×1) cell of the unreconstructed face", "r²SCAN+rVV10": 0.57, "RPBE": 0.56, "rev-vdW-DF2": 0.55, "HSE06": 0.58}, {"member": "5.1 per nm², or 1 for each (1×1) cell of the unreconstructed face", "r²SCAN+rVV10": 2.63, "RPBE": 2.58, "rev-vdW-DF2": 2.54, "HSE06": 2.69}, {"member": "10.2 per nm², or 2 for each (1×1) cell of the unreconstructed face", "r²SCAN+rVV10": 3.12, "RPBE": 3.05, "rev-vdW-DF2": 2.99, "HSE06": 3.2}, {"member": "15.3 per nm², or 3 for each (1×1) cell of the unreconstructed face", "r²SCAN+rVV10": 2.56, "RPBE": 2.47, "rev-vdW-DF2": 2.44, "HSE06": 2.61}], "agreement": {"margin": 0.03, "all methods": {"on_each_member's_sign": {"agree": 4, "disagree": 0}, "on_each_pair's_order": {"agree": 6, "disagree": 0}}, "RPBE against r²SCAN+rVV10": {"on_each_member's_sign": {"agree": 4, "disagree": 0}, "on_each_pair's_order": {"agree": 6, "disagree": 0}, "mean_difference": -0.055, "mean_absolute_difference_as_percent_of_the_mean_size": 2.5, "mean_absolute_difference_in_changes_between_members_as_percent_of_their_mean_size": 3.4}, "rev-vdW-DF2 against r²SCAN+rVV10": {"on_each_member's_sign": {"agree": 4, "disagree": 0}, "on_each_pair's_order": {"agree": 6, "disagree": 0}, "mean_difference": -0.09, "mean_absolute_difference_as_percent_of_the_mean_size": 4.1, "mean_absolute_difference_in_changes_between_members_as_percent_of_their_mean_size": 4.7}, "HSE06 against r²SCAN+rVV10": {"on_each_member's_sign": {"agree": 4, "disagree": 0}, "on_each_pair's_order": {"agree": 6, "disagree": 0}, "mean_difference": 0.05, "mean_absolute_difference_as_percent_of_the_mean_size": 2.3, "mean_absolute_difference_in_changes_between_members_as_percent_of_their_mean_size": 2.8}}}, {"quantity": "the mean energy of OH(surface) + HCl(g) → Cl(surface) + H₂O(g), with the RPA, in eV", "methods_and_checks": ["r²SCAN+rVV10, as for the other mean energy. The RPA is exact exchange and the random-phase approximation's correlation on PBEsol's orbitals, in the DFT code, as single points without spin on the r²SCAN+rVV10 structures, and rSE adds renormalised single excitations. The slabs have one shifted k-point, or 2×2 where that needed a large correction, and 10 Å or more of vacuum, and the response a cutoff of 200 eV, with the DFT code's own corrections for the mesh and that cutoff. A 2×2 mesh moved three such energies by at most 2%, and six with large corrections by 1 to 22% (about 0.02 eV at most). 400 eV moved three on Si(100) by about 1%. These values haven't been checked against measurements."], "members": [{"member": "0.7 per nm², or 1/7 for each (1×1) cell of the unreconstructed face", "r²SCAN+rVV10": 0.36, "RPA": 0.4, "RPA+rSE": 0.42}, {"member": "5.1 per nm², or 1 for each (1×1) cell of the unreconstructed face", "r²SCAN+rVV10": 0.37, "RPA": 0.35, "RPA+rSE": 0.42}, {"member": "10.2 per nm², or 2 for each (1×1) cell of the unreconstructed face", "r²SCAN+rVV10": 0.45, "RPA": 0.41, "RPA+rSE": 0.49}, {"member": "15.3 per nm², or 3 for each (1×1) cell of the unreconstructed face", "r²SCAN+rVV10": 0.61, "RPA": 0.58, "RPA+rSE": 0.64}], "agreement": {"margin": 0.03, "all methods": {"on_each_member's_sign": {"agree": 4, "disagree": 0}, "on_each_pair's_order": {"agree": 4, "disagree": 0, "too_close_to_tell": 2}}, "RPA against r²SCAN+rVV10": {"on_each_member's_sign": {"agree": 4, "disagree": 0}, "on_each_pair's_order": {"agree": 4, "disagree": 0, "too_close_to_tell": 2}, "mean_difference": -0.0125, "mean_absolute_difference_as_percent_of_the_mean_size": 7.3, "mean_absolute_difference_in_changes_between_members_as_percent_of_their_mean_size": 30.1}, "RPA+rSE against r²SCAN+rVV10": {"on_each_member's_sign": {"agree": 4, "disagree": 0}, "on_each_pair's_order": {"agree": 5, "disagree": 0, "too_close_to_tell": 1}, "mean_difference": 0.045, "mean_absolute_difference_as_percent_of_the_mean_size": 10.1, "mean_absolute_difference_in_changes_between_members_as_percent_of_their_mean_size": 12.0}}}, {"quantity": "the energy to take off AlCl₃(g), in eV", "methods_and_checks": ["r²SCAN+rVV10. Each value is one local removal from the lowest structure that a search found, with ligands from within 5 Å. What stays behind was only relaxed, so a value is an upper bound, and can jump by several eV between members with the atom that was within reach and how well its hole heals. All the methods share those structures, so their agreement doesn't make such a jump a trend in etching. None has been checked against a measurement. RPBE, rev-vdW-DF2 and HSE06 are single points on the r²SCAN+rVV10 structures and lattice, and of those only rev-vdW-DF2 has dispersion. The cell keeps the untreated lattice, so a modified layer can be strained. Energies have no zero-point, thermal or spin–orbit terms, and none is a barrier."], "members": [{"member": "5.1 per nm², or 1 for each (1×1) cell of the unreconstructed face", "note": "Bonds cut: 1 Al–O. It had 3 of its 3 ligands already.", "r²SCAN+rVV10": 2.83, "RPBE": 1.4, "rev-vdW-DF2": 2.54, "HSE06": 2.08}, {"member": "10.2 per nm², or 2 for each (1×1) cell of the unreconstructed face", "note": "Bonds cut: 1 Al–O and 2 Al–Cl. It had 3 of its 3 ligands, but by the net change it left 1 of those behind, and took 1 from other atoms.", "r²SCAN+rVV10": 1.4, "RPBE": 0.36, "rev-vdW-DF2": 1.24, "HSE06": 0.85}, {"member": "15.3 per nm², or 3 for each (1×1) cell of the unreconstructed face", "note": "Bonds cut: 2 Al–Cl. It had 3 of its 3 ligands already.", "r²SCAN+rVV10": 1.05, "RPBE": 0.07, "rev-vdW-DF2": 0.93, "HSE06": 0.51}], "agreement": {"margin": 0.03, "all methods": {"on_each_member's_sign": {"agree": 3, "disagree": 0}, "on_each_pair's_order": {"agree": 3, "disagree": 0}}, "RPBE against r²SCAN+rVV10": {"on_each_member's_sign": {"agree": 3, "disagree": 0}, "on_each_pair's_order": {"agree": 3, "disagree": 0}, "mean_difference": -1.15, "mean_absolute_difference_as_percent_of_the_mean_size": 65.3, "mean_absolute_difference_in_changes_between_members_as_percent_of_their_mean_size": 25.3}, "rev-vdW-DF2 against r²SCAN+rVV10": {"on_each_member's_sign": {"agree": 3, "disagree": 0}, "on_each_pair's_order": {"agree": 3, "disagree": 0}, "mean_difference": -0.19, "mean_absolute_difference_as_percent_of_the_mean_size": 10.8, "mean_absolute_difference_in_changes_between_members_as_percent_of_their_mean_size": 9.6}, "HSE06 against r²SCAN+rVV10": {"on_each_member's_sign": {"agree": 3, "disagree": 0}, "on_each_pair's_order": {"agree": 3, "disagree": 0}, "mean_difference": -0.613, "mean_absolute_difference_as_percent_of_the_mean_size": 34.8, "mean_absolute_difference_in_changes_between_members_as_percent_of_their_mean_size": 11.8}}}]}